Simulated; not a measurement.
{"material": "Fm-3m TaN(100) on Cc Ga₂Se₃(010)", "family": "metals on semiconductors and insulators", "design": {"substrate": "Ga2Se3", "film": "TaN Fm-3m", "fit": 1}, "method": "One abrupt interface between two stoichiometric slabs in vacuum, at 0 K, with the film strained to the substrate. Indices are on the axes of each space group's standard setting. Each crystal was relaxed beforehand in r²SCAN+rVV10 in VASP. The learned potential PET-MAD ranked its faces and endings, and with D3 chose the arrangement, and but for magnetic metals and some other magnets set the film's thinning and inner displacements and each slab's far face, which DFT holds as they are. r²SCAN+rVV10 in our DFT code (PAW, 480 eV, dipole correction) relaxed up to 6 Å on each side of the interface, and the same atoms of each slab alone, for up to three pairs of endings. The values are those of the pair with the highest work of separation less the cost of its two cuts, which is the potential's less what the bare slabs gain in DFT. Band edges are those of the unstrained bulk crystals in HSE06, plus any spin–orbit shift from r²SCAN in VASP, lined up by the atoms' potentials in each slab's middle, and followed to the interface along any field there.", "check_against_measurements": {"summary": "The barriers were compared with published measurements on 249 pairs, whatever face was measured and with a pair's two barriers related by its measured gap, and were 0.45 eV off for electrons and 0.53 for holes (root mean square), with the largest misses on wide gaps. Their differences between two substrates under one metal beat predicting none, though for electrons only narrowly without the gaps of over 5 eV, but those between two metals on one substrate didn't: they were 0.44 eV off against 0.38, though 70% of those measured at 0.2 eV or more had the right sign. The works were compared with those of 62 pairs, mostly from liquid drops on ceramics or glass and then raised by 28% (the median by which the solid metals' calculated surface energies exceed their liquids' measured surface tensions), and were 0.76 J/m² too high on average, most of all on nitrides, SiC and diamond, and their differences were worse than predicting none (1.04 against 0.54 J/m²). The dipole is unchecked. Where two metals' barriers were calculated to differ by 0.65 eV or more, the measured difference was typically a third of that, so a ranking of metals is the calculation's, and may not hold in real contacts. The 25 electron barriers that were calculated at 0.6 eV or less, with 1.5 eV or more for holes, were 0.5 eV too low on average. About a fifth of the library was added after this comparison: most of its magnets, ordered alloys and semimetals, every crystal of over 24 atoms, and those with Pr, Nd or a noble gas. Eleven electron barriers with those metals, seven of them Cr's, were then 0.77 eV off, or 0.43 without Cr on BN, which was 2.2 eV too low. Three more were stopped unfinished.", "properties": {"electron barrier": {"bar": "missed, with an error in a change of substrate of 0.63 eV, against a bar of 0.40 and 1.31 for predicting no change", "least_change_taken_as_resolved": "0.65 eV"}, "hole barrier": {"bar": "missed, with an error in a change of substrate of 0.80 eV, against a bar of 0.40 and 1.71 for predicting no change", "least_change_taken_as_resolved": "0.8 eV"}}, "failed": {"a barrier's change between two metals on one substrate": "an error of 0.44 eV, against a bar of 0.40 and 0.38 for predicting no change", "work of separation": "an error in a change of 1.04 J/m², against a bar of 0.45 and 0.54 for predicting no change"}}, "known_limit": "Against measurements of liquid metals on crystals with a gap, this method's works of separation did worse than predicting no change. They are those of ideal, clean faces, and can be many times the measured ones, above all on diamond, SiC and nitrides. Our DFT code often warns that a k-mesh, which is shifted off Γ, lacks the crystal's symmetry. For 107 bulk crystals with that warning, the HSE06 gaps were within 0.1 eV of VASP's. Its effect on the slabs is untested.", "warnings": ["Nothing tests how far the two crystals would react in time, or whether this interface could be grown. Other faces, endings or oxygen contents can give very different values."], "substrate": {"formula": "Ga2Se3", "space_group": "Cc", "lattice_lengths_A": [6.68, 11.665, 6.658], "face": "(010)", "cells_in_the_ending": 1, "outer_planes_before_relaxing": "GaSe₂, Ga₂Se₂ at 2.0 Å", "on_the_relaxed_bare_face": "each element's outermost atom lies at a depth of 0.0 Å for Se and 0.6 Å for Ga", "hse06_gap_eV": 2.06, "r2scan_rvv10_gap_without_spin_orbit_coupling_eV": 1.6, "spin_orbit_coupling_included": true, "bare_ionisation_energy_eV": 5.81, "bare_electron_affinity_eV": 3.75}, "film": {"formula": "TaN", "space_group": "Fm-3m", "lattice_lengths_A": [4.389, 4.389, 4.389], "face": "(100)", "cells_in_the_ending": 1, "outer_planes_before_relaxing": "TaN, TaN at 2.2 Å", "on_the_relaxed_bare_face": "each element's outermost atom lies at a depth of 0.0 Å for N and 0.4 Å for Ta", "note": "The lattice lengths are the unstrained crystal's, and the bare levels the strained film's.", "bare_work_function_eV": 3.08}, "fit": "9 cells of TaN(100) on 2 of Ga₂Se₃(010), with [013] along [100], in 84.2 Å² and 188 atoms; the film is strained by +1.2% and −4.0% in the plane and +0.9% along its normal", "values": {"electron_barrier_eV": 0.81, "hole_barrier_eV": 1.25, "work_of_separation_J_per_m2": 1.27, "shortest_distance_across_A": 2.59, "interface_dipole_eV": -1.47}, "standard_errors": {}, "definitions": {"electron_barrier_eV": "The substrate's conduction edge less the Fermi level.", "hole_barrier_eV": "The Fermi level less the substrate's valence edge.", "work_of_separation_J_per_m2": "The energy to part the interface into two relaxed slabs, with the film still strained.", "shortest_distance_across_A": "The shortest distance between an atom of the substrate and one of the film.", "interface_dipole_eV": "How far joining raises the film's levels against the substrate's, from where a common vacuum level puts them."}, "search": ["the learned potential PET-MAD, with D3's dispersion, relaxed 32 placings, and has a work of separation of 1.00 J/m² for this one", "Ga₂Se₃ ends, before relaxing and in one cell of its face, in GaSe₂, Ga₂Se₂ at 2.0 Å", "TaN ends, before relaxing and in one cell of its face, in TaN, TaN at 2.2 Å"], "other_endings": [], "bonding": "shortest distance across 2.59 Å (Ta–Se, the film's atom first); contacts within 1.17 times their covalent radii and 0.7 Å of both atoms' shortest: Ta–Se 4.7 per nm² at 2.59–2.90 Å, Ta–Ga 2.4 per nm² at 2.64–2.70 Å", "structure": {"cell_A": [[-2.142, 6.327, 0.0], [-11.174, -6.327, 0.0], [0.0, 0.0, 50.4]], "symbols": "Se Se Ga Se Ga Ga Se Ga Se Se Se Se Ga Se Ga Ga Se Ga Se Se Se Se Ga Se Ga Ga Se Ga Se Se Se Se Ga Se Ga Ga Se Ga Se Se Se Se Ga Se Ga Ga Se Ga Se Se Se Se Ga Se Ga Ga Se Ga Se Se Se Se Ga Se Ga Ga Se Ga Se Se Se Se Ga Se Ga Ga Se Ga Se Se Ta N Ta N Ta N Ta N Ta N Ta N Ta N Ta N Ta N Ta N Ta N Ta N Ta N Ta N Ta N Ta N Ta N Ta N Ta N Ta N Ta N Ta N Ta N Ta N Ta N Ta N Ta N Ta N Ta N Ta N Ta N Ta N Ta N Ta N Ta N Ta N Ta N Ta N Ta N Ta N Ta N Ta N Ta N Ta N Ta N Ta N Ta N Ta N Ta N Ta N Ta N Ta N Ta N Ta N", "substrate_atoms": 80, "positions_from_the_learned_potential_A": [[-2.32, -0.99, 7.37], [-6.54, 2.29, 7.53], [-0.37, 0.07, 7.98], [-3.37, 2.24, 9.36], [-1.06, 2.98, 9.46], [-3.24, -0.25, 9.44], [-5.6, -0.92, 9.65], [-4.39, 3.16, 11.39], [-2.17, -0.83, 11.46], [-6.62, 2.11, 11.48], [-3.29, 2.11, 13.32], [-5.47, -0.83, 13.34], [-1.08, 3.17, 13.38], [-2.31, -0.9, 15.2], [-2.1, 6.13, 15.28], [-4.36, 2.97, 15.35], [-6.71, 2.26, 15.42], [-3.34, 0.0, 17.24], [-3.21, 2.33, 17.29], [-5.55, -1.05, 17.31], [-2.22, -1.05, 19.15], [-6.54, 2.33, 19.17], [-0.01, 0.0, 19.22], [-3.38, 2.26, 21.03], [-1.03, 2.97, 21.11], [-3.29, -0.19, 21.18], [-5.63, -0.9, 21.26], [-4.41, 3.17, 23.07], [-2.14, -0.83, 23.12], [-6.62, 2.11, 23.14], [-3.25, 2.06, 24.98], [-5.61, -0.85, 25.05], [-12.25, -3.11, 25.0], [-2.38, -1.04, 26.49], [-2.25, 6.15, 26.66], [-4.33, 2.9, 27.01], [-6.67, 2.23, 27.17], [-2.87, -0.48, 28.79], [-3.06, 1.99, 28.9], [-5.29, -1.07, 29.0], [-8.97, -0.99, 7.37], [-11.06, -4.04, 7.53], [-7.02, 0.07, 7.98], [-7.88, -4.09, 9.36], [-7.71, 2.98, 9.46], [-9.89, -0.25, 9.44], [-12.26, -0.92, 9.65], [-8.9, -3.16, 11.39], [-8.83, -0.83, 11.46], [-11.13, -4.22, 11.48], [-7.81, -4.22, 13.32], [-12.12, -0.83, 13.34], [-5.59, -3.16, 13.38], [-8.96, -0.9, 15.2], [-6.62, -0.19, 15.28], [-8.88, -3.36, 15.35], [-11.22, -4.06, 15.42], [-9.99, 0.0, 17.24], [-7.72, -3.99, 17.29], [-12.21, -1.05, 17.31], [-8.88, -1.05, 19.15], [-11.05, -3.99, 19.17], [-6.66, 0.0, 19.22], [-7.89, -4.06, 21.03], [-7.69, 2.97, 21.11], [-9.95, -0.19, 21.18], [-12.29, -0.9, 21.26], [-8.92, -3.16, 23.07], [-8.79, -0.83, 23.12], [-11.14, -4.22, 23.14], [-7.84, -4.18, 25.06], [-12.02, -0.79, 24.91], [-7.72, 3.14, 25.1], [-9.01, -0.74, 27.02], [-6.57, -0.23, 27.11], [-8.96, -3.17, 26.99], [-11.26, -4.02, 27.02], [-10.17, -0.12, 29.14], [-7.88, -3.89, 28.98], [-12.73, -0.81, 28.86], [-12.35, -0.67, 42.65], [-10.18, -4.89, 43.03], [-10.1, -4.88, 40.72], [-12.27, -0.66, 40.45], [-12.34, -0.66, 38.22], [-10.18, -4.88, 38.46], [-10.23, -4.88, 36.24], [-12.14, -0.67, 36.0], [-12.15, -0.67, 33.78], [-10.25, -4.89, 34.0], [-10.08, -4.87, 31.77], [-12.25, -0.67, 31.68], [-3.42, 3.54, 42.65], [-1.25, -0.67, 43.03], [-1.18, -0.66, 40.72], [-3.34, 3.56, 40.45], [-3.41, 3.55, 38.22], [-1.25, -0.66, 38.46], [-3.21, 5.67, 36.22], [-3.28, 3.56, 35.95], [-3.33, 3.56, 33.71], [-3.22, 5.66, 34.01], [-1.13, -0.62, 30.82], [-3.25, 3.78, 31.56], [-5.66, 1.44, 42.65], [-5.64, 3.55, 43.03], [-5.56, 3.56, 40.72], [-5.59, 1.45, 40.45], [-5.65, 1.44, 38.22], [-5.64, 3.56, 38.46], [-5.51, 3.56, 36.24], [-5.71, 1.45, 35.92], [-5.65, 1.44, 33.69], [-5.53, 3.57, 33.98], [-5.45, 3.6, 31.74], [-5.51, 1.5, 31.41], [-7.91, -0.67, 42.65], [-7.88, 1.44, 43.03], [-7.81, 1.45, 40.72], [-7.83, -0.66, 40.45], [-7.9, -0.66, 38.22], [-7.89, 1.45, 38.46], [-7.9, 1.44, 36.22], [-7.69, -0.66, 35.92], [-7.73, -0.67, 33.69], [-7.94, 1.45, 33.97], [-7.66, 1.42, 31.77], [-7.75, -0.69, 31.4], [-10.15, -2.78, 42.65], [-10.13, -0.67, 43.03], [-10.05, -0.66, 40.72], [-10.08, -2.77, 40.45], [-10.14, -2.77, 38.22], [-10.13, -0.66, 38.46], [-9.92, -0.66, 36.24], [-10.01, -2.77, 35.93], [-10.03, -2.78, 33.7], [-9.92, -0.67, 34.01], [-9.91, -0.7, 31.71], [-10.09, -2.8, 31.4], [-1.23, 1.44, 42.65], [-1.2, 3.55, 43.03], [-12.3, -2.77, 40.72], [-1.15, 1.45, 40.45], [-1.22, 1.44, 38.22], [-12.38, -2.77, 38.46], [-12.23, -2.79, 36.24], [-1.29, 1.44, 35.94], [-1.25, 1.43, 33.7], [-12.27, -2.78, 33.99], [-12.24, -2.79, 31.76], [-1.07, 1.34, 31.49], [-3.47, -0.67, 42.65], [-3.45, 1.44, 43.03], [-3.37, 1.45, 40.72], [-3.39, -0.66, 40.45], [-3.46, -0.66, 38.22], [-3.45, 1.45, 38.46], [-3.48, 1.45, 36.23], [-3.26, -0.66, 35.94], [-3.32, -0.63, 33.69], [-3.47, 1.45, 33.99], [-3.33, 1.54, 31.63], [-3.29, -0.6, 31.51], [-5.72, -2.78, 42.65], [-5.69, -0.67, 43.03], [-5.61, -0.66, 40.72], [-5.64, -2.77, 40.45], [-5.71, -2.77, 38.22], [-5.69, -0.66, 38.46], [-5.48, -0.65, 36.23], [-5.58, -2.77, 35.95], [-5.57, -2.76, 33.72], [-5.51, -0.65, 33.98], [-5.59, -0.65, 31.61], [-5.6, -2.81, 31.55], [-10.1, 1.44, 42.65], [-7.94, -2.78, 43.03], [-7.86, -2.77, 40.72], [-10.03, 1.45, 40.45], [-10.09, 1.44, 38.22], [-7.94, -2.77, 38.46], [-7.8, -2.77, 36.23], [-10.15, 1.44, 35.99], [-10.16, 1.43, 33.8], [-7.79, -2.78, 33.96], [-7.92, -2.83, 31.66], [-9.94, 1.4, 31.7]], "relaxed_positions_A": [[-2.32, -0.99, 7.37], [-6.54, 2.29, 7.53], [-0.37, 0.07, 7.98], [-3.37, 2.24, 9.36], [-1.06, 2.98, 9.46], [-3.24, -0.25, 9.44], [-5.6, -0.92, 9.65], [-4.39, 3.16, 11.39], [-2.17, -0.83, 11.46], [-6.62, 2.11, 11.48], [-3.29, 2.11, 13.32], [-5.47, -0.83, 13.34], [-1.08, 3.17, 13.38], [-2.31, -0.9, 15.2], [-2.1, 6.13, 15.28], [-4.36, 2.97, 15.35], [-6.71, 2.26, 15.42], [-3.34, 0.0, 17.24], [-3.21, 2.33, 17.29], [-5.55, -1.05, 17.31], [-2.22, -1.05, 19.15], [-6.54, 2.33, 19.17], [-0.01, 0.0, 19.22], [-3.38, 2.26, 21.03], [-1.03, 2.97, 21.11], [-3.29, -0.19, 21.18], [-5.63, -0.9, 21.26], [-4.41, 3.17, 23.07], [-2.14, -0.83, 23.12], [-6.62, 2.11, 23.14], [-3.26, 2.08, 24.97], [-5.61, -0.86, 25.05], [-12.26, -3.09, 25.0], [-2.4, -1.0, 26.49], [-2.26, 6.15, 26.66], [-4.33, 2.94, 27.01], [-6.66, 2.22, 27.16], [-2.89, -0.37, 28.79], [-3.03, 2.09, 28.88], [-5.25, -1.11, 28.98], [-8.97, -0.99, 7.37], [-11.06, -4.04, 7.53], [-7.02, 0.07, 7.98], [-7.88, -4.09, 9.36], [-7.71, 2.98, 9.46], [-9.89, -0.25, 9.44], [-12.26, -0.92, 9.65], [-8.9, -3.16, 11.39], [-8.83, -0.83, 11.46], [-11.13, -4.22, 11.48], [-7.81, -4.22, 13.32], [-12.12, -0.83, 13.34], [-5.59, -3.16, 13.38], [-8.96, -0.9, 15.2], [-6.62, -0.19, 15.28], [-8.88, -3.36, 15.35], [-11.22, -4.06, 15.42], [-9.99, 0.0, 17.24], [-7.72, -3.99, 17.29], [-12.21, -1.05, 17.31], [-8.88, -1.05, 19.15], [-11.05, -3.99, 19.17], [-6.66, 0.0, 19.22], [-7.89, -4.06, 21.03], [-7.69, 2.97, 21.11], [-9.95, -0.19, 21.18], [-12.29, -0.9, 21.26], [-8.92, -3.16, 23.07], [-8.79, -0.83, 23.12], [-11.14, -4.22, 23.14], [-7.84, -4.17, 25.05], [-12.02, -0.78, 24.92], [-7.72, 3.14, 25.1], [-8.99, -0.73, 26.95], [-6.56, -0.25, 27.12], [-8.95, -3.16, 26.99], [-11.25, -4.02, 27.01], [-10.12, -0.11, 29.11], [-7.85, -3.9, 28.96], [-12.74, -0.78, 28.86], [-12.55, -0.68, 42.66], [-10.38, -4.9, 43.04], [-10.31, -4.89, 40.73], [-12.48, -0.67, 40.47], [-12.54, -0.67, 38.23], [-10.39, -4.89, 38.47], [-10.0, -4.87, 36.27], [-12.16, -0.66, 36.01], [-12.24, -0.66, 33.8], [-10.19, -4.86, 34.0], [-10.04, -4.86, 31.81], [-12.25, -0.64, 31.68], [-3.62, 3.54, 42.66], [-1.46, -0.68, 43.04], [-1.38, -0.67, 40.73], [-3.55, 3.55, 40.47], [-3.61, 3.54, 38.23], [-1.46, -0.67, 38.47], [-3.21, 5.67, 36.24], [-3.24, 3.56, 35.96], [-3.28, 3.56, 33.7], [-3.27, 5.67, 34.0], [-1.13, -0.62, 30.81], [-3.27, 3.81, 31.56], [-5.87, 1.43, 42.66], [-5.84, 3.54, 43.04], [-5.77, 3.55, 40.73], [-5.79, 1.44, 40.47], [-5.86, 1.44, 38.23], [-5.84, 3.55, 38.47], [-5.43, 3.57, 36.27], [-5.49, 1.46, 35.94], [-5.54, 1.44, 33.66], [-5.49, 3.57, 33.96], [-5.45, 3.56, 31.76], [-5.51, 1.44, 31.35], [-8.11, -0.68, 42.66], [-8.09, 1.43, 43.04], [-8.01, 1.44, 40.73], [-8.04, -0.67, 40.47], [-8.1, -0.67, 38.23], [-8.09, 1.44, 38.47], [-7.68, 1.45, 36.25], [-7.73, -0.65, 35.94], [-7.77, -0.69, 33.65], [-7.81, 1.46, 33.9], [-7.6, 1.45, 31.76], [-7.73, -0.66, 31.37], [-10.36, -2.79, 42.66], [-10.33, -0.68, 43.04], [-10.26, -0.67, 40.73], [-10.28, -2.78, 40.47], [-10.35, -2.78, 38.23], [-10.33, -0.67, 38.47], [-9.91, -0.67, 36.27], [-9.97, -2.77, 35.95], [-10.0, -2.76, 33.69], [-9.97, -0.68, 33.99], [-9.89, -0.73, 31.67], [-10.11, -2.81, 31.35], [-1.43, 1.43, 42.66], [-1.4, 3.54, 43.04], [-12.5, -2.78, 40.73], [-1.35, 1.44, 40.47], [-1.42, 1.44, 38.23], [-12.58, -2.78, 38.47], [-12.17, -2.77, 36.27], [-1.06, 1.45, 35.96], [-1.18, 1.44, 33.69], [-12.23, -2.78, 33.99], [-12.25, -2.74, 31.8], [-1.1, 1.3, 31.54], [-3.67, -0.68, 42.66], [-3.65, 1.43, 43.04], [-3.57, 1.44, 40.73], [-3.6, -0.67, 40.47], [-3.66, -0.67, 38.23], [-3.65, 1.44, 38.47], [-3.25, 1.46, 36.26], [-3.3, -0.65, 35.95], [-3.46, -0.64, 33.7], [-3.34, 1.45, 33.98], [-3.37, 1.55, 31.64], [-3.24, -0.62, 31.57], [-5.92, -2.79, 42.66], [-5.89, -0.68, 43.04], [-5.82, -0.67, 40.73], [-5.84, -2.78, 40.47], [-5.91, -2.78, 38.23], [-5.9, -0.67, 38.47], [-5.5, -0.65, 36.26], [-5.52, -2.77, 35.95], [-5.57, -2.7, 33.69], [-5.61, -0.62, 34.05], [-5.56, -0.72, 31.6], [-5.63, -2.83, 31.5], [-10.31, 1.43, 42.66], [-8.14, -2.79, 43.04], [-8.06, -2.78, 40.73], [-10.23, 1.44, 40.47], [-10.3, 1.44, 38.23], [-8.14, -2.78, 38.47], [-7.72, -2.76, 36.25], [-9.92, 1.45, 36.01], [-10.15, 1.39, 33.82], [-7.75, -2.82, 33.94], [-7.93, -2.81, 31.65], [-9.9, 1.4, 31.74]], "largest_force_eV_per_A": 0.065}, "run_times": ["structure search with the learned potential PET-MAD and D3 (188 atoms): 332 s on 16 vCPUs (AMD EPYC).", "r²SCAN+rVV10 potentials and edges of a bulk crystal in our DFT code (10 atoms): 39 s on 16 vCPUs (AMD EPYC).", "HSE06 band edges of a bulk crystal in our DFT code (10 atoms): 19 s on 16 vCPUs (AMD EPYC).", "r²SCAN+rVV10 relaxation of a slab in our DFT code, 5 runs (80 to 188 atoms): 93 to 3,671 s each on 16 vCPUs (AMD EPYC, Intel Xeon).", "r²SCAN+rVV10 single point of a slab in our DFT code (188 atoms): 460 s on 60 vCPUs (AMD EPYC).", "r²SCAN+rVV10 single point of a slab in our DFT code, 2 runs (80 to 108 atoms): 189 to 315 s each on 16 vCPUs (AMD EPYC, Intel Xeon)."]}